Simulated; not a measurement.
{"material": "I4/mmm La₂O₂Te(101) on Pa-3 MgTe₂(110)", "family": "junctions of semiconductors and insulators", "design": {"substrate": "MgTe2", "film": "La2O2Te", "fit": 1}, "method": "One abrupt interface between two stoichiometric slabs in vacuum, at 0 K, with the film strained to the substrate. Indices are on the axes of each space group's standard setting. Each crystal was relaxed beforehand in r²SCAN+rVV10 in VASP. The learned potential PET-MAD ranked its faces and endings, and with D3 chose the arrangement, and but for magnetic metals and some other magnets set the film's thinning and inner displacements and each slab's far face, which DFT holds as they are. r²SCAN+rVV10 in our DFT code (PAW, 480 eV, dipole correction) relaxed up to 6 Å on each side of the interface, and the same atoms of each slab alone, for up to three pairs of endings. The values are those of the pair with the highest work of separation less the cost of its two cuts, which is the potential's less what the bare slabs gain in DFT. Band edges are those of the unstrained bulk crystals in HSE06, plus any spin–orbit shift from r²SCAN in VASP, lined up by the atoms' potentials in each slab's middle, and followed to the interface along any field there.", "check_against_measurements": {"summary": "The valence offsets were compared with published measurements on 103 pairs, whatever face was measured, and the conduction offsets on 40, many of them derived from measured gaps. They were 0.91 and 0.93 eV off (root mean square). Half of the valence offsets were within 0.38 eV, but 19 missed by over 1 eV, and the worst by 3.9 eV. Sorted afterwards, those with a face that is said to be made neutral by a partly filled plane, or with a warning of a field, did no better than predicting no change, and those with a gap of over 6 eV were about 1.2 eV off. The work and the dipole are unchecked. About a fifth of the library was added after this comparison: most of its magnets, ordered alloys and semimetals, every crystal of over 24 atoms, and those with Pr, Nd or a noble gas.", "properties": {"valence offset": {"bar": "missed, with a mean error in a change of 0.92 eV, against a bar of 0.35 and 1.76 for predicting no change", "least_change_taken_as_resolved": "0.95 eV"}, "conduction offset": {"bar": "missed, with a mean error in a change of 0.70 eV, against a bar of 0.35 and 1.42 for predicting no change", "least_change_taken_as_resolved": "0.95 eV"}}}, "known_limit": "Our DFT code often warns that a k-mesh, which is shifted off Γ, lacks the crystal's symmetry. For 107 bulk crystals with that warning, the HSE06 gaps were within 0.1 eV of VASP's. Its effect on the slabs is untested.", "warnings": ["Nothing tests how far the two crystals would react in time, or whether this interface could be grown. Other faces, endings or oxygen contents can give very different values."], "caution": "Some of these results are doubtful; see the notes after them.", "substrate": {"formula": "MgTe2", "space_group": "Pa-3", "lattice_lengths_A": [7.043, 7.043, 7.043], "face": "(110)", "cells_in_the_ending": 1, "outer_planes_before_relaxing": "Te, Mg₂Te₂ at 1.1 Å, Te₂ at 2.4 Å (the cut goes through a plane of Te₂, and leaves it partly filled, with Te)", "on_the_relaxed_bare_face": "each element's outermost atom lies at a depth of 0.0 Å for Te and 1.5 Å for Mg", "hse06_gap_eV": 1.74, "r2scan_rvv10_gap_without_spin_orbit_coupling_eV": 1.33, "spin_orbit_coupling_included": true, "bare_ionisation_energy_eV": 5.43, "bare_electron_affinity_eV": 3.69}, "film": {"formula": "La2O2Te", "space_group": "I4/mmm", "lattice_lengths_A": [4.113, 4.113, 13.07], "face": "(101)", "cells_in_the_ending": 1, "outer_planes_before_relaxing": "La, O at 0.4 Å, Te at 1.3 Å, O at 2.3 Å", "on_the_relaxed_bare_face": "each element's outermost atom lies at a depth of 0.0 Å for La, 0.1 Å for O and 1.1 Å for Te", "note": "The lattice lengths are the unstrained crystal's, and the bare levels the strained film's.", "hse06_gap_eV": 2.62, "r2scan_rvv10_gap_without_spin_orbit_coupling_eV": 2.46, "spin_orbit_coupling_included": true, "bare_ionisation_energy_eV": 2.98, "bare_electron_affinity_eV": 0.36}, "fit": "5 cells of La₂O₂Te(101) on 2 of MgTe₂(110), with [1-5-1] along [1-11], in 140.3 Å² and 233 atoms; the film is strained by +2.8% and −3.1% in the plane and +0.2% along its normal", "values": {"valence_offset_eV": 0.39, "conduction_offset_eV": 1.27, "work_of_separation_J_per_m2": 0.74, "shortest_distance_across_A": 2.8, "interface_dipole_eV": -2.06, "alignment": "staggered (type II), with the lower conduction edge in MgTe₂ and the higher valence edge in La₂O₂Te"}, "standard_errors": {}, "definitions": {"valence_offset_eV": "The film's valence edge less the substrate's.", "conduction_offset_eV": "The film's conduction edge less the substrate's.", "work_of_separation_J_per_m2": "The energy to part the interface into two relaxed slabs, with the film still strained.", "shortest_distance_across_A": "The shortest distance between an atom of the substrate and one of the film.", "interface_dipole_eV": "How far joining raises the film's levels against the substrate's, from where a common vacuum level puts them."}, "search": ["the learned potential PET-MAD, with D3's dispersion, relaxed 32 placings, and has a work of separation of 0.75 J/m² for this one", "MgTe₂ ends, before relaxing and in one cell of its face, in Te, Mg₂Te₂ at 1.1 Å, Te₂ at 2.4 Å (the cut goes through a plane of Te₂, and leaves it partly filled, with Te)", "La₂O₂Te ends, before relaxing and in one cell of its face, in La, O at 0.4 Å, Te at 1.3 Å, O at 2.3 Å"], "other_endings": [], "bonding": "shortest distance across 2.80 Å (Te–Te, the film's atom first); contacts within 1.17 times their covalent radii and 0.7 Å of both atoms' shortest: Te–Te 1.4 per nm² at 2.80–2.81 Å, La–Te 5.7 per nm² at 3.30–3.95 Å", "structure": {"cell_A": [[7.043, 9.96, 0.0], [-7.043, 9.96, 0.0], [0.0, 0.0, 56.0]], "symbols": "Te Mg Mg Te Te Te Te Mg Mg Te Te Te Te Mg Mg Te Te Te Te Mg Mg Te Te Te Te Mg Mg Te Te Te Te Mg Mg Te Te Te Te Mg Mg Te Te Te Te Mg Mg Te Te Te Te Mg Mg Te Te Te Te Mg Mg Te Te Te Te Mg Mg Te Te Te Te Mg Mg Te Te Te Te Mg Mg Te Te Te Te Mg Mg Te Te Te Te Mg Mg Te Te Te Te Mg Mg Te Te Te Te Mg Mg Te Te Te Te Mg Mg Te Te Te La O Te O La La O Te O La La O Te O La La O Te O La La O Te O La La O Te O La La O Te O La La O Te O La La O Te O La La O Te O La La O Te O La La O Te O La La O Te O La La O Te O La La O Te O La La O Te O La La O Te O La La O Te O La La O Te O La La O Te O La La O Te O La La O Te O La La O Te O La La O Te O La La O Te O La", "substrate_atoms": 108, "positions_from_the_learned_potential_A": [[-2.36, 14.88, 7.04], [6.94, 10.07, 8.67], [-0.02, 5.01, 8.58], [-4.45, 11.05, 8.19], [4.37, 8.89, 8.11], [2.85, 5.05, 9.14], [-0.87, 12.56, 9.67], [3.57, 7.52, 10.61], [-3.66, 12.44, 10.66], [-0.81, 16.35, 10.87], [0.88, 8.56, 10.79], [0.77, 2.49, 11.92], [-2.75, 9.98, 12.07], [0.0, 4.98, 13.22], [0.0, 0.0, 13.22], [2.72, 6.11, 13.22], [-2.72, 13.81, 13.22], [-4.32, 9.96, 14.35], [-0.8, 17.43, 14.58], [-3.52, 12.45, 15.71], [3.52, 7.47, 15.71], [-0.8, 11.32, 15.71], [0.8, 3.62, 15.71], [0.8, 7.47, 16.84], [-2.72, 14.94, 17.07], [0.0, 0.0, 18.2], [0.0, 4.98, 18.2], [-4.32, 11.09, 18.2], [4.32, 8.83, 18.2], [2.72, 4.98, 19.33], [-0.8, 12.45, 19.56], [3.52, 7.47, 20.69], [-3.52, 12.45, 20.69], [-0.8, 16.3, 20.69], [0.8, 8.6, 20.69], [0.8, 2.49, 21.82], [-2.72, 9.96, 22.05], [0.0, 4.98, 23.18], [0.0, 0.0, 23.18], [2.72, 6.11, 23.18], [-2.72, 13.81, 23.18], [-4.28, 9.93, 24.35], [-0.77, 17.41, 24.6], [-3.52, 12.56, 25.77], [3.57, 7.35, 25.66], [-0.89, 11.37, 25.62], [0.86, 3.58, 25.42], [0.85, 7.39, 26.81], [-3.1, 14.98, 27.39], [-0.08, 0.32, 27.93], [-0.34, 4.86, 27.58], [-4.48, 11.05, 28.14], [4.43, 9.03, 27.94], [0.37, 2.87, 29.36], [-2.36, 4.92, 7.04], [-0.1, 10.07, 8.67], [-0.02, 14.97, 8.58], [2.59, 11.05, 8.19], [-2.68, 8.89, 8.11], [2.85, 15.01, 9.14], [-0.87, 2.6, 9.67], [-3.47, 7.52, 10.61], [3.38, 12.44, 10.66], [-0.81, 6.39, 10.87], [0.88, 18.52, 10.79], [0.77, 12.45, 11.92], [4.3, 9.98, 12.07], [0.0, 14.94, 13.22], [0.0, 9.96, 13.22], [2.72, 16.07, 13.22], [4.32, 13.81, 13.22], [2.72, 9.96, 14.35], [-0.8, 7.47, 14.58], [3.52, 12.45, 15.71], [-3.52, 7.47, 15.71], [-0.8, 1.36, 15.71], [0.8, 13.58, 15.71], [0.8, 17.43, 16.84], [-2.72, 4.98, 17.07], [0.0, 9.96, 18.2], [0.0, 14.94, 18.2], [2.72, 11.09, 18.2], [-2.72, 8.83, 18.2], [2.72, 14.94, 19.33], [-0.8, 2.49, 19.56], [-3.52, 7.47, 20.69], [3.52, 12.45, 20.69], [-0.8, 6.34, 20.69], [0.8, 18.56, 20.69], [0.8, 12.45, 21.82], [4.32, 9.96, 22.05], [0.0, 14.94, 23.18], [0.0, 9.96, 23.18], [2.72, 16.07, 23.18], [-2.72, 3.85, 23.18], [2.74, 9.97, 24.33], [-0.77, 7.46, 24.55], [3.52, 12.59, 25.72], [-3.47, 7.29, 25.74], [-0.88, 1.44, 25.5], [0.78, 13.58, 25.65], [0.72, 17.44, 26.96], [-3.06, 4.93, 27.38], [-0.09, 9.95, 27.94], [-0.44, 14.91, 27.81], [2.57, 11.07, 28.02], [-2.57, 8.67, 28.07], [-0.76, 12.36, 29.59], [6.58, 10.07, 48.96], [0.6, 2.1, 48.85], [-2.92, 10.08, 47.84], [-6.73, 10.07, 46.86], [-5.51, 12.06, 46.59], [-1.47, 12.06, 45.23], [-0.22, 2.1, 44.91], [-4.07, 10.07, 43.94], [-0.89, 12.06, 42.97], [0.3, 2.11, 42.59], [-2.68, 12.05, 41.37], [-1.48, 10.06, 40.99], [-5.34, 10.07, 40.01], [-2.16, 12.06, 39.03], [-0.97, 10.07, 38.65], [-3.95, 12.05, 37.43], [-2.75, 10.06, 37.05], [-6.61, 10.07, 36.07], [-3.39, 12.06, 35.11], [-2.21, 10.02, 34.78], [-5.15, 12.04, 33.45], [-3.95, 10.02, 33.23], [6.3, 10.03, 32.22], [-4.19, 12.01, 31.39], [-3.16, 10.05, 30.99], [-0.46, 4.1, 48.96], [0.6, 6.09, 48.85], [-2.92, 14.06, 47.84], [0.31, 4.09, 46.86], [1.53, 6.09, 46.59], [-1.47, 16.05, 45.23], [-0.22, 6.09, 44.91], [-4.07, 14.05, 43.94], [-0.89, 16.04, 42.97], [0.3, 6.09, 42.59], [-2.68, 16.04, 41.37], [-1.48, 14.05, 40.99], [1.7, 4.09, 40.01], [-2.16, 16.04, 39.03], [-0.97, 14.06, 38.65], [3.1, 6.08, 37.43], [-2.75, 14.05, 37.05], [0.43, 4.09, 36.07], [3.62, 6.08, 35.14], [-2.24, 14.09, 34.71], [1.85, 6.09, 33.43], [-4.01, 14.08, 33.14], [-0.79, 4.17, 32.34], [2.59, 6.13, 31.2], [-3.61, 14.05, 30.74], [-0.46, 8.08, 48.96], [0.6, 10.07, 48.85], [4.13, 8.08, 47.84], [0.31, 8.08, 46.86], [1.53, 10.07, 46.59], [5.58, 10.07, 45.23], [-0.22, 10.07, 44.91], [2.97, 8.08, 43.94], [6.16, 10.07, 42.97], [0.3, 10.07, 42.59], [4.37, 10.06, 41.37], [5.56, 8.07, 40.99], [1.7, 8.08, 40.01], [4.89, 10.07, 39.03], [-0.97, 18.04, 38.65], [3.1, 10.06, 37.43], [4.29, 8.07, 37.05], [0.43, 8.08, 36.07], [3.65, 10.07, 35.14], [4.87, 8.07, 34.77], [1.96, 10.06, 33.41], [3.1, 8.05, 33.22], [-0.74, 8.11, 32.21], [2.83, 10.06, 31.28], [3.82, 8.03, 31.01], [-0.46, 12.06, 48.96], [0.6, 14.05, 48.85], [4.13, 12.07, 47.84], [0.31, 12.06, 46.86], [1.53, 14.06, 46.59], [-1.47, 4.09, 45.23], [-0.22, 14.05, 44.91], [2.97, 12.06, 43.94], [-0.89, 4.09, 42.97], [0.3, 14.06, 42.59], [-2.68, 4.09, 41.37], [5.56, 12.06, 40.99], [1.7, 12.06, 40.01], [-2.16, 4.09, 39.03], [-0.97, 2.11, 38.65], [3.1, 14.05, 37.43], [4.29, 12.06, 37.05], [0.43, 12.06, 36.07], [3.63, 14.06, 35.14], [4.87, 12.06, 34.77], [1.98, 14.09, 33.36], [3.15, 12.08, 33.15], [-0.55, 12.1, 32.39], [2.82, 14.06, 31.17], [3.91, 12.06, 30.93], [-0.46, 16.05, 48.96], [0.6, 18.04, 48.85], [-2.92, 6.09, 47.84], [0.31, 16.05, 46.86], [-5.51, 8.08, 46.59], [-1.47, 8.08, 45.23], [-0.22, 18.04, 44.91], [-4.07, 6.08, 43.94], [-0.89, 8.07, 42.97], [0.3, 18.04, 42.59], [-2.68, 8.07, 41.37], [-1.48, 6.08, 40.99], [1.7, 16.04, 40.01], [-2.16, 8.07, 39.03], [-0.97, 6.09, 38.65], [-3.95, 8.07, 37.43], [-2.75, 6.08, 37.05], [0.43, 16.04, 36.07], [-3.43, 8.06, 35.15], [-2.2, 6.1, 34.76], [-5.17, 8.06, 33.37], [-3.91, 6.11, 33.11], [-0.8, 15.96, 32.07], [-4.32, 8.08, 31.22], [-3.24, 6.14, 30.82]], "relaxed_positions_A": [[-2.36, 14.88, 7.04], [6.94, 10.07, 8.67], [-0.02, 5.01, 8.58], [-4.45, 11.05, 8.19], [4.37, 8.89, 8.11], [2.85, 5.05, 9.14], [-0.87, 12.56, 9.67], [3.57, 7.52, 10.61], [-3.66, 12.44, 10.66], [-0.81, 16.35, 10.87], [0.88, 8.56, 10.79], [0.77, 2.49, 11.92], [-2.75, 9.98, 12.07], [0.0, 4.98, 13.22], [0.0, 0.0, 13.22], [2.72, 6.11, 13.22], [-2.72, 13.81, 13.22], [-4.32, 9.96, 14.35], [-0.8, 17.43, 14.58], [-3.52, 12.45, 15.71], [3.52, 7.47, 15.71], [-0.8, 11.32, 15.71], [0.8, 3.62, 15.71], [0.8, 7.47, 16.84], [-2.72, 14.94, 17.07], [0.0, 0.0, 18.2], [0.0, 4.98, 18.2], [-4.32, 11.09, 18.2], [4.32, 8.83, 18.2], [2.72, 4.98, 19.33], [-0.8, 12.45, 19.56], [3.52, 7.47, 20.69], [-3.52, 12.45, 20.69], [-0.8, 16.3, 20.69], [0.8, 8.6, 20.69], [0.8, 2.49, 21.82], [-2.72, 9.96, 22.05], [0.0, 4.98, 23.18], [0.0, 0.0, 23.18], [2.72, 6.11, 23.18], [-2.72, 13.81, 23.18], [-4.3, 9.98, 24.33], [-0.79, 17.42, 24.6], [-3.48, 12.62, 25.76], [3.56, 7.33, 25.69], [-0.88, 11.37, 25.63], [0.82, 3.62, 25.58], [0.79, 7.47, 26.84], [-3.09, 14.99, 27.43], [0.01, 0.12, 28.0], [-0.48, 5.06, 27.62], [-4.37, 11.01, 28.09], [4.41, 9.02, 27.94], [0.11, 3.15, 29.55], [-2.36, 4.92, 7.04], [-0.1, 10.07, 8.67], [-0.02, 14.97, 8.58], [2.59, 11.05, 8.19], [-2.68, 8.89, 8.11], [2.85, 15.01, 9.14], [-0.87, 2.6, 9.67], [-3.47, 7.52, 10.61], [3.38, 12.44, 10.66], [-0.81, 6.39, 10.87], [0.88, 18.52, 10.79], [0.77, 12.45, 11.92], [4.3, 9.98, 12.07], [0.0, 14.94, 13.22], [0.0, 9.96, 13.22], [2.72, 16.07, 13.22], [4.32, 13.81, 13.22], [2.72, 9.96, 14.35], [-0.8, 7.47, 14.58], [3.52, 12.45, 15.71], [-3.52, 7.47, 15.71], [-0.8, 1.36, 15.71], [0.8, 13.58, 15.71], [0.8, 17.43, 16.84], [-2.72, 4.98, 17.07], [0.0, 9.96, 18.2], [0.0, 14.94, 18.2], [2.72, 11.09, 18.2], [-2.72, 8.83, 18.2], [2.72, 14.94, 19.33], [-0.8, 2.49, 19.56], [-3.52, 7.47, 20.69], [3.52, 12.45, 20.69], [-0.8, 6.34, 20.69], [0.8, 18.56, 20.69], [0.8, 12.45, 21.82], [4.32, 9.96, 22.05], [0.0, 14.94, 23.18], [0.0, 9.96, 23.18], [2.72, 16.07, 23.18], [-2.72, 3.85, 23.18], [2.74, 9.99, 24.32], [-0.79, 7.48, 24.56], [3.52, 12.61, 25.71], [-3.54, 7.33, 25.67], [-0.85, 1.42, 25.63], [0.75, 13.6, 25.69], [0.72, 17.38, 26.93], [-3.18, 5.04, 27.37], [-0.07, 10.02, 27.99], [-0.41, 14.87, 27.97], [2.6, 11.11, 27.97], [-2.69, 8.78, 27.99], [-0.76, 12.32, 29.65], [6.64, 10.03, 48.99], [0.67, 2.06, 48.88], [-2.85, 10.04, 47.87], [-6.67, 10.03, 46.89], [-5.45, 12.03, 46.62], [-1.4, 12.02, 45.26], [-0.16, 2.06, 44.94], [-4.01, 10.03, 43.97], [-0.82, 12.02, 43.0], [0.36, 2.07, 42.62], [-2.61, 12.02, 41.4], [-1.42, 10.03, 41.02], [-5.28, 10.03, 40.04], [-2.09, 12.02, 39.06], [-0.9, 10.04, 38.68], [-3.88, 12.02, 37.46], [-2.69, 10.03, 37.08], [-6.55, 10.03, 36.11], [-3.31, 12.02, 35.14], [-2.14, 9.98, 34.81], [-5.09, 11.99, 33.53], [-3.91, 9.98, 33.25], [6.35, 10.0, 32.22], [-4.24, 11.98, 31.4], [-3.19, 10.02, 31.04], [-0.4, 4.06, 48.99], [0.67, 6.05, 48.88], [-2.85, 14.02, 47.87], [0.38, 4.05, 46.89], [1.59, 6.05, 46.62], [-1.4, 16.01, 45.26], [-0.16, 6.05, 44.94], [-4.01, 14.01, 43.97], [-0.82, 16.0, 43.0], [0.36, 6.05, 42.62], [-2.61, 16.0, 41.4], [-1.42, 14.01, 41.02], [1.77, 4.05, 40.04], [-2.09, 16.0, 39.06], [-0.9, 14.02, 38.68], [3.16, 6.04, 37.46], [-2.69, 14.01, 37.08], [0.5, 4.05, 36.11], [3.69, 6.05, 35.16], [-2.16, 14.05, 34.75], [1.93, 6.07, 33.49], [-3.94, 14.04, 33.19], [-0.57, 4.02, 32.12], [2.63, 6.09, 31.24], [-3.52, 14.03, 30.83], [-0.4, 8.04, 48.99], [0.67, 10.03, 48.88], [4.19, 8.05, 47.87], [0.38, 8.04, 46.89], [1.59, 10.03, 46.62], [5.64, 10.03, 45.26], [-0.16, 10.03, 44.94], [3.04, 8.04, 43.97], [6.22, 10.03, 43.0], [0.36, 10.04, 42.62], [4.43, 10.02, 41.4], [5.62, 8.03, 41.02], [1.77, 8.04, 40.04], [4.95, 10.03, 39.06], [-0.9, 18.0, 38.68], [3.16, 10.02, 37.46], [4.35, 8.03, 37.08], [0.5, 8.04, 36.11], [3.72, 10.02, 35.16], [4.95, 8.03, 34.79], [2.0, 10.0, 33.46], [3.17, 8.01, 33.24], [-0.73, 8.0, 32.18], [2.8, 10.0, 31.28], [3.85, 7.98, 31.03], [-0.4, 12.03, 48.99], [0.67, 14.02, 48.88], [4.19, 12.03, 47.87], [0.38, 12.02, 46.89], [1.59, 14.02, 46.62], [-1.4, 4.05, 45.26], [-0.16, 14.02, 44.94], [3.04, 12.02, 43.97], [-0.82, 4.05, 43.0], [0.36, 14.02, 42.62], [-2.61, 4.05, 41.4], [5.62, 12.02, 41.02], [1.77, 12.02, 40.04], [-2.09, 4.05, 39.06], [-0.9, 2.07, 38.68], [3.16, 14.01, 37.46], [4.35, 12.02, 37.08], [0.5, 12.02, 36.11], [3.74, 14.02, 35.12], [4.93, 11.99, 34.79], [2.03, 14.04, 33.41], [3.2, 12.02, 33.18], [-0.51, 12.03, 32.43], [2.86, 14.01, 31.2], [3.87, 11.97, 30.94], [-0.4, 16.01, 48.99], [0.67, 18.0, 48.88], [-2.85, 6.05, 47.87], [0.38, 16.01, 46.89], [-5.45, 8.04, 46.62], [-1.4, 8.04, 45.26], [-0.16, 18.0, 44.94], [-4.01, 6.05, 43.97], [-0.82, 8.04, 43.0], [0.36, 18.0, 42.62], [-2.61, 8.03, 41.4], [-1.42, 6.04, 41.02], [1.77, 16.01, 40.04], [-2.09, 8.04, 39.06], [-0.9, 6.05, 38.68], [-3.88, 8.03, 37.46], [-2.69, 6.04, 37.08], [0.5, 16.01, 36.11], [-3.38, 8.01, 35.16], [-2.15, 6.09, 34.79], [-5.15, 8.01, 33.41], [-3.84, 6.06, 33.12], [-0.74, 15.9, 32.02], [-4.34, 8.04, 31.22], [-3.28, 6.11, 30.84]], "largest_force_eV_per_A": 0.017}, "notes_on_the_results": {"warnings": ["MgTe₂'s bare levels, and so the dipole, are those of its partly filled plane, and may be far from a real surface's. So may the line-up, where the crystals hardly bond.", "The joined cell has rearranged, moving an atom of Te in MgTe₂ by 4.4 Å, and another search could end elsewhere."]}, "run_times": ["structure search with the learned potential PET-MAD and D3 (233 atoms): 310 s on 16 vCPUs (Intel Xeon).", "r²SCAN+rVV10 potentials and edges of a bulk crystal in our DFT code, 2 runs (5 to 12 atoms): 6 s each on 16 vCPUs (AMD EPYC).", "HSE06 band edges of a bulk crystal in our DFT code, 2 runs (5 to 12 atoms): 17 to 18 s each on 16 vCPUs (AMD EPYC, Intel Xeon).", "r²SCAN+rVV10 relaxation of a slab in our DFT code, 4 runs (108 to 233 atoms): 167 to 4,113 s each on 16 vCPUs (AMD EPYC, Intel Xeon).", "r²SCAN+rVV10 single point of a slab in our DFT code, 3 runs (108 to 233 atoms): 83 to 596 s each on 16 vCPUs (AMD EPYC, Intel Xeon)."]}